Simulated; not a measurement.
{"material": "I4/mmm Nd₂O₂Te(103) on F-43m ZnTe(110)", "family": "junctions of semiconductors and insulators", "design": {"substrate": "ZnTe", "film": "Nd2O2Te", "fit": 1}, "method": "One abrupt interface between two stoichiometric slabs in vacuum, at 0 K, with the film strained to the substrate. Indices are on the axes of each space group's standard setting. Each crystal was relaxed beforehand in r²SCAN+rVV10 in VASP. The learned potential PET-MAD ranked its faces and endings, and with D3 chose the arrangement, and but for magnetic metals and some other magnets set the film's thinning and inner displacements and each slab's far face, which DFT holds as they are. r²SCAN+rVV10 in our DFT code (PAW, 480 eV, dipole correction) relaxed up to 6 Å on each side of the interface, and the same atoms of each slab alone, for up to three pairs of endings. The values are those of the pair with the highest work of separation less the cost of its two cuts, which is the potential's less what the bare slabs gain in DFT. Band edges are those of the unstrained bulk crystals in HSE06, plus any spin–orbit shift from r²SCAN in VASP, lined up by the atoms' potentials in each slab's middle, and followed to the interface along any field there.", "check_against_measurements": {"summary": "The valence offsets were compared with published measurements on 103 pairs, whatever face was measured, and the conduction offsets on 40, many of them derived from measured gaps. They were 0.91 and 0.93 eV off (root mean square). Half of the valence offsets were within 0.38 eV, but 19 missed by over 1 eV, and the worst by 3.9 eV. Sorted afterwards, those with a face that is said to be made neutral by a partly filled plane, or with a warning of a field, did no better than predicting no change, and those with a gap of over 6 eV were about 1.2 eV off. The work and the dipole are unchecked. About a fifth of the library was added after this comparison: most of its magnets, ordered alloys and semimetals, every crystal of over 24 atoms, and those with Pr, Nd or a noble gas.", "properties": {"valence offset": {"bar": "missed, with a mean error in a change of 0.92 eV, against a bar of 0.35 and 1.76 for predicting no change", "least_change_taken_as_resolved": "0.95 eV"}, "conduction offset": {"bar": "missed, with a mean error in a change of 0.70 eV, against a bar of 0.35 and 1.42 for predicting no change", "least_change_taken_as_resolved": "0.95 eV"}}}, "known_limit": "Our DFT code often warns that a k-mesh, which is shifted off Γ, lacks the crystal's symmetry. For 107 bulk crystals with that warning, the HSE06 gaps were within 0.1 eV of VASP's. Its effect on the slabs is untested.", "warnings": ["The 4f electrons of Nd are held in the core, as for a trivalent atom, by pslibrary's PAW files with an added f projector that was set by agreement with VASP.", "In real Nd₂O₂Te, 4f levels can lie inside this gap, which may then be narrower, and neither code has them.", "Nothing tests how far the two crystals would react in time, or whether this interface could be grown. Other faces, endings or oxygen contents can give very different values."], "substrate": {"formula": "ZnTe", "space_group": "F-43m", "lattice_lengths_A": [6.085, 6.085, 6.085], "face": "(110)", "cells_in_the_ending": 1, "outer_planes_before_relaxing": "ZnTe, ZnTe at 2.2 Å", "on_the_relaxed_bare_face": "each element's outermost atom lies at a depth of 0.0 Å for Te and 0.7 Å for Zn", "hse06_gap_eV": 2.03, "r2scan_rvv10_gap_without_spin_orbit_coupling_eV": 1.83, "spin_orbit_coupling_included": true, "bare_ionisation_energy_eV": 5.37, "bare_electron_affinity_eV": 3.34}, "film": {"formula": "Nd2O2Te", "space_group": "I4/mmm", "lattice_lengths_A": [4.046, 4.046, 12.863], "face": "(103)", "cells_in_the_ending": 1, "outer_planes_before_relaxing": "O, Nd₂Te at 0.7 Å, O at 1.5 Å, O at 2.9 Å", "on_the_relaxed_bare_face": "each element's outermost atom lies at a depth of 0.0 Å for O, 0.7 Å for Nd and 0.8 Å for Te", "note": "The lattice lengths are the unstrained crystal's, and the bare levels the strained film's.", "hse06_gap_eV": 2.17, "r2scan_rvv10_gap_without_spin_orbit_coupling_eV": 1.97, "spin_orbit_coupling_included": true, "bare_ionisation_energy_eV": 4.45, "bare_electron_affinity_eV": 2.28}, "fit": "3 cells of Nd₂O₂Te(103) on 4 of ZnTe(110), with [3-3-1] along [1-1-1], in 104.7 Å² and 177 atoms; the film is strained by +0.3% and −2.7% in the plane and +1.5% along its normal", "values": {"valence_offset_eV": -0.39, "conduction_offset_eV": -0.25, "work_of_separation_J_per_m2": 0.62, "shortest_distance_across_A": 2.0, "interface_dipole_eV": -1.31, "alignment": "staggered (type II), with the lower conduction edge in Nd₂O₂Te and the higher valence edge in ZnTe"}, "standard_errors": {}, "definitions": {"valence_offset_eV": "The film's valence edge less the substrate's.", "conduction_offset_eV": "The film's conduction edge less the substrate's.", "work_of_separation_J_per_m2": "The energy to part the interface into two relaxed slabs, with the film still strained.", "shortest_distance_across_A": "The shortest distance between an atom of the substrate and one of the film.", "interface_dipole_eV": "How far joining raises the film's levels against the substrate's, from where a common vacuum level puts them."}, "search": ["the learned potential PET-MAD, with D3's dispersion, relaxed 32 placings, and has a work of separation of 0.60 J/m² for this one", "ZnTe ends, before relaxing and in one cell of its face, in ZnTe, ZnTe at 2.2 Å", "Nd₂O₂Te ends, before relaxing and in one cell of its face, in O, Nd₂Te at 0.7 Å, O at 1.5 Å, O at 2.9 Å", "the potential has no spin, and was given La in place of Nd"], "other_endings": [], "bonding": "shortest distance across 2.00 Å (O–Zn, the film's atom first); contacts within 1.17 times their covalent radii and 0.7 Å of both atoms' shortest: O–Zn 1.9 per nm² at 2.00–2.04 Å, Te–Zn 1.9 per nm² at 2.73–2.92 Å, Nd–Te 4.8 per nm² at 3.19–3.92 Å", "structure": {"cell_A": [[8.606, 6.085, 0.0], [-8.606, 6.085, 0.0], [0.0, 0.0, 53.76]], "symbols": "Zn Te Zn Te Zn Te Zn Te Zn Te Zn Te Zn Te Zn Te Zn Te Zn Te Zn Te Zn Te Zn Te Zn Te Zn Te Zn Te Zn Te Zn Te Zn Te Zn Te Zn Te Zn Te Zn Te Zn Te Zn Te Zn Te Zn Te Zn Te Zn Te Zn Te Zn Te Zn Te Zn Te Zn Te Zn Te Zn Te O Nd Te Nd O O Nd Te Nd O O Nd Te Nd O O Nd Te Nd O O Nd Te Nd O O Nd Te Nd O O Nd Te Nd O O Nd Te Nd O O Nd Te Nd O O Nd Te Nd O O Nd Te Nd O O Nd Te Nd O O Nd Te Nd O O Nd Te Nd O O Nd Te Nd O O Nd Te Nd O O Nd Te Nd O O Nd Te Nd O O Nd Te Nd O O Nd Te Nd O O Nd Te Nd O", "substrate_atoms": 72, "positions_from_the_learned_potential_A": [[-4.31, 5.62, 7.99], [-2.15, 10.49, 7.26], [-2.15, 9.14, 9.53], [-4.31, 7.61, 9.63], [4.3, 6.07, 11.78], [-2.15, 10.63, 11.73], [-2.15, 9.13, 13.9], [-4.3, 7.61, 13.9], [-4.3, 6.09, 16.05], [-2.15, 10.65, 16.05], [-2.15, 9.13, 18.2], [-4.3, 7.61, 18.2], [-4.29, 6.14, 20.4], [6.45, 4.59, 20.31], [-2.26, 9.08, 22.37], [-4.4, 7.57, 22.62], [-4.37, 5.77, 24.68], [-2.3, 10.46, 24.6], [-0.01, 11.7, 7.99], [2.15, 4.4, 7.26], [2.15, 3.06, 9.53], [-0.0, 1.53, 9.63], [0.0, 6.07, 11.78], [2.15, 4.55, 11.73], [2.15, 3.04, 13.9], [0.0, 1.52, 13.9], [0.0, 0.0, 16.05], [2.15, 4.56, 16.05], [2.15, 3.04, 18.2], [-0.0, 1.52, 18.2], [-0.03, 0.06, 20.43], [2.15, 4.55, 20.36], [2.08, 3.05, 22.53], [-0.01, 1.45, 22.7], [0.0, 11.71, 24.66], [2.1, 4.74, 24.53], [-0.01, 5.62, 7.99], [2.15, 10.49, 7.26], [2.15, 9.14, 9.53], [-0.0, 7.61, 9.63], [0.0, 12.16, 11.78], [2.15, 10.63, 11.73], [2.15, 9.13, 13.9], [0.0, 7.61, 13.9], [0.0, 6.09, 16.05], [2.15, 10.65, 16.05], [2.15, 9.13, 18.2], [0.0, 7.61, 18.2], [-0.0, 6.04, 20.32], [-6.46, 4.65, 20.25], [2.21, 9.03, 22.17], [-0.03, 7.7, 22.35], [0.16, 6.54, 24.65], [2.18, 10.34, 24.37], [4.3, 5.62, 7.99], [-2.15, 4.4, 7.26], [-2.15, 3.06, 9.53], [4.3, 7.61, 9.63], [-4.3, 6.07, 11.78], [-2.15, 4.55, 11.73], [-2.15, 3.04, 13.9], [4.3, 7.61, 13.9], [4.3, 6.09, 16.05], [-2.15, 4.56, 16.05], [-2.15, 3.04, 18.2], [4.3, 7.61, 18.2], [4.3, 6.09, 20.36], [-2.16, 4.57, 20.34], [-2.07, 3.1, 22.52], [4.4, 7.64, 22.48], [4.26, 6.16, 24.68], [-1.97, 4.81, 24.57], [0.1, 5.53, 46.5], [2.33, 5.53, 45.74], [-3.58, 5.53, 45.75], [-0.78, 7.56, 45.78], [1.4, 7.56, 44.98], [2.71, 5.53, 43.45], [-3.62, 7.56, 42.77], [-0.9, 5.53, 42.74], [1.84, 7.56, 42.62], [-4.54, 5.53, 41.94], [-3.2, 7.55, 40.4], [-0.95, 7.48, 39.68], [1.78, 5.51, 39.65], [-4.1, 5.57, 39.63], [-1.85, 5.5, 38.92], [-0.5, 7.55, 37.41], [1.75, 7.48, 36.7], [-4.13, 7.54, 36.66], [-1.39, 5.57, 36.64], [0.85, 5.5, 35.93], [2.2, 7.55, 34.42], [-4.15, 5.45, 33.71], [-1.43, 7.54, 33.68], [1.31, 5.57, 33.66], [3.55, 5.5, 32.94], [-3.72, 5.49, 31.39], [-1.49, 5.51, 30.64], [1.3, 7.52, 30.41], [-4.62, 7.53, 30.58], [-2.37, 7.52, 29.81], [-1.08, 5.53, 28.29], [1.16, 5.41, 27.57], [3.98, 7.47, 27.05], [-2.02, 7.52, 27.45], [0.2, 7.42, 26.46], [0.1, 1.47, 46.5], [-6.28, 7.56, 45.74], [5.02, 7.56, 45.75], [-0.78, 3.5, 45.78], [1.4, 3.5, 44.98], [-5.89, 7.56, 43.45], [-3.62, 3.51, 42.77], [-0.9, 1.47, 42.74], [1.84, 3.5, 42.62], [4.07, 7.56, 41.94], [-3.2, 3.49, 40.4], [-0.95, 3.42, 39.68], [1.78, 1.45, 39.65], [4.51, 7.6, 39.63], [-1.85, 1.44, 38.92], [-0.5, 3.49, 37.41], [1.75, 3.42, 36.7], [-4.13, 3.48, 36.66], [-1.39, 1.51, 36.64], [0.85, 1.44, 35.93], [2.2, 3.49, 34.42], [4.45, 7.48, 33.71], [-1.43, 3.48, 33.68], [1.31, 1.51, 33.66], [-5.05, 7.53, 32.94], [4.86, 7.52, 31.37], [-1.5, 1.44, 30.72], [1.22, 3.47, 30.68], [-4.63, 3.48, 30.6], [-2.41, 3.47, 29.88], [-1.09, 1.4, 28.4], [1.14, 1.46, 27.66], [3.91, 3.44, 27.86], [-1.98, 3.45, 27.56], [0.27, 3.4, 27.05], [0.1, 9.59, 46.5], [2.33, 9.59, 45.74], [-3.58, 9.59, 45.75], [-0.78, 11.61, 45.78], [-7.2, 5.53, 44.98], [2.71, 9.59, 43.45], [4.98, 5.54, 42.77], [-0.9, 9.58, 42.74], [-6.77, 5.53, 42.62], [4.07, 3.51, 41.94], [5.41, 5.52, 40.4], [7.65, 5.45, 39.68], [1.78, 9.57, 39.65], [4.51, 3.54, 39.63], [-1.85, 9.56, 38.92], [-0.5, 11.61, 37.41], [-6.86, 5.45, 36.7], [4.48, 5.51, 36.66], [-1.39, 9.63, 36.64], [0.85, 9.56, 35.93], [-6.4, 5.52, 34.42], [4.45, 3.42, 33.71], [7.18, 5.51, 33.68], [1.31, 9.63, 33.66], [3.55, 9.56, 32.94], [-3.68, 9.53, 31.42], [-1.47, 9.51, 30.64], [-7.37, 5.49, 30.57], [3.99, 5.45, 30.6], [6.24, 5.46, 29.91], [-0.99, 9.5, 28.23], [1.13, 9.51, 27.31], [-4.72, 5.55, 27.6], [6.6, 5.48, 27.6], [0.22, 11.71, 26.69]], "relaxed_positions_A": [[-4.31, 5.62, 7.99], [-2.15, 10.49, 7.26], [-2.15, 9.14, 9.53], [-4.31, 7.61, 9.63], [4.3, 6.07, 11.78], [-2.15, 10.63, 11.73], [-2.15, 9.13, 13.9], [-4.3, 7.61, 13.9], [-4.3, 6.09, 16.05], [-2.15, 10.65, 16.05], [-2.15, 9.13, 18.2], [-4.3, 7.61, 18.2], [-4.3, 6.14, 20.42], [6.45, 4.6, 20.31], [-2.28, 9.1, 22.37], [-4.4, 7.57, 22.67], [-4.37, 5.75, 24.73], [-2.29, 10.46, 24.62], [-0.01, 11.7, 7.99], [2.15, 4.4, 7.26], [2.15, 3.06, 9.53], [-0.0, 1.53, 9.63], [0.0, 6.07, 11.78], [2.15, 4.55, 11.73], [2.15, 3.04, 13.9], [0.0, 1.52, 13.9], [0.0, 0.0, 16.05], [2.15, 4.56, 16.05], [2.15, 3.04, 18.2], [0.0, 1.52, 18.2], [-0.02, 0.07, 20.45], [2.16, 4.55, 20.36], [2.08, 3.06, 22.55], [-0.01, 1.47, 22.74], [0.02, 11.71, 24.68], [2.11, 4.8, 24.53], [-0.01, 5.62, 7.99], [2.15, 10.49, 7.26], [2.15, 9.14, 9.53], [-0.0, 7.61, 9.63], [0.0, 12.16, 11.78], [2.15, 10.63, 11.73], [2.15, 9.13, 13.9], [0.0, 7.61, 13.9], [0.0, 6.09, 16.05], [2.15, 10.65, 16.05], [2.15, 9.13, 18.2], [0.0, 7.61, 18.2], [-0.0, 6.04, 20.33], [-6.46, 4.65, 20.26], [2.21, 9.02, 22.19], [-0.05, 7.72, 22.35], [0.17, 6.57, 24.65], [2.18, 10.32, 24.4], [4.3, 5.62, 7.99], [-2.15, 4.4, 7.26], [-2.15, 3.06, 9.53], [4.3, 7.61, 9.63], [-4.3, 6.07, 11.78], [-2.15, 4.55, 11.73], [-2.15, 3.04, 13.9], [4.3, 7.61, 13.9], [4.3, 6.09, 16.05], [-2.15, 4.56, 16.05], [-2.15, 3.04, 18.2], [4.3, 7.61, 18.2], [4.31, 6.09, 20.36], [-2.16, 4.57, 20.35], [-2.07, 3.13, 22.54], [4.42, 7.64, 22.49], [4.29, 6.18, 24.7], [-1.97, 4.81, 24.62], [0.07, 5.52, 46.38], [2.29, 5.52, 45.62], [-3.62, 5.51, 45.63], [-0.82, 7.54, 45.66], [1.37, 7.55, 44.86], [2.67, 5.52, 43.33], [-3.66, 7.55, 42.65], [-0.94, 5.51, 42.62], [1.8, 7.54, 42.5], [-4.58, 5.52, 41.82], [-3.24, 7.54, 40.28], [-0.99, 7.46, 39.57], [1.74, 5.49, 39.53], [-4.14, 5.56, 39.51], [-1.89, 5.49, 38.8], [-0.54, 7.54, 37.29], [1.71, 7.46, 36.58], [-4.17, 7.52, 36.55], [-1.43, 5.56, 36.52], [0.81, 5.49, 35.81], [2.16, 7.54, 34.31], [-4.19, 5.44, 33.59], [-1.46, 7.52, 33.56], [1.27, 5.56, 33.54], [3.51, 5.49, 32.82], [-3.72, 5.48, 31.32], [-1.53, 5.47, 30.56], [1.32, 7.51, 30.29], [-4.59, 7.52, 30.54], [-2.35, 7.5, 29.78], [-1.06, 5.5, 28.26], [1.16, 5.36, 27.52], [4.03, 7.47, 27.09], [-1.97, 7.49, 27.49], [0.22, 7.42, 26.47], [0.07, 1.46, 46.38], [-6.32, 7.55, 45.62], [4.98, 7.54, 45.63], [-0.82, 3.49, 45.66], [1.37, 3.49, 44.86], [-5.93, 7.55, 43.33], [-3.66, 3.49, 42.65], [-0.94, 1.46, 42.62], [1.8, 3.49, 42.5], [4.03, 7.55, 41.82], [-3.24, 3.48, 40.28], [-0.99, 3.41, 39.57], [1.74, 1.44, 39.53], [4.47, 7.58, 39.51], [-1.89, 1.43, 38.8], [-0.54, 3.48, 37.29], [1.71, 3.41, 36.58], [-4.17, 3.47, 36.55], [-1.43, 1.5, 36.52], [0.81, 1.43, 35.81], [2.16, 3.48, 34.31], [4.41, 7.46, 33.59], [-1.46, 3.47, 33.56], [1.27, 1.5, 33.54], [-5.09, 7.51, 32.82], [4.84, 7.5, 31.3], [-1.55, 1.42, 30.64], [1.18, 3.46, 30.65], [-4.62, 3.47, 30.55], [-2.42, 3.45, 29.83], [-1.09, 1.38, 28.37], [1.14, 1.43, 27.73], [3.9, 3.41, 27.86], [-1.91, 3.42, 27.55], [0.3, 3.35, 27.03], [0.07, 9.57, 46.38], [2.29, 9.57, 45.62], [-3.62, 9.57, 45.63], [-0.82, 11.6, 45.66], [-7.24, 5.52, 44.86], [2.67, 9.57, 43.33], [4.94, 5.52, 42.65], [-0.94, 9.57, 42.62], [-6.81, 5.52, 42.5], [4.03, 3.49, 41.82], [5.37, 5.51, 40.28], [7.62, 5.44, 39.57], [1.74, 9.55, 39.53], [4.47, 3.53, 39.51], [-1.89, 9.54, 38.8], [-0.54, 11.59, 37.29], [-6.89, 5.44, 36.58], [4.44, 5.49, 36.55], [-1.43, 9.61, 36.52], [0.81, 9.54, 35.81], [-6.44, 5.51, 34.31], [4.41, 3.41, 33.59], [7.14, 5.49, 33.56], [1.27, 9.61, 33.54], [3.51, 9.54, 32.82], [-3.68, 9.52, 31.36], [-1.5, 9.51, 30.55], [-7.38, 5.48, 30.55], [4.0, 5.42, 30.55], [6.23, 5.45, 29.86], [-1.0, 9.49, 28.21], [1.1, 9.48, 27.29], [-4.72, 5.56, 27.63], [6.64, 5.47, 27.59], [0.25, 11.7, 26.71]], "largest_force_eV_per_A": 0.024}, "run_times": ["structure search with the learned potential PET-MAD and D3 (177 atoms): 181 s on 16 vCPUs (AMD EPYC).", "r²SCAN+rVV10 potentials and edges of a bulk crystal in our DFT code, 2 runs (2 to 5 atoms): 4 to 9 s each on 16 vCPUs (AMD EPYC, Intel Xeon).", "HSE06 band edges of a bulk crystal in our DFT code (2 atoms): 26 s on 16 vCPUs (Intel Xeon).", "HSE06 band edges of a bulk crystal in our DFT code (5 atoms): 28 s on 16 vCPUs (AMD EPYC).", "r²SCAN+rVV10 relaxation of a slab in our DFT code, 3 runs (72 to 177 atoms): 52 to 1,520 s each on 16 vCPUs (AMD EPYC, Intel Xeon).", "r²SCAN+rVV10 single point of a slab in our DFT code, 3 runs (72 to 177 atoms): 32 to 451 s each on 16 vCPUs (AMD EPYC, Intel Xeon)."]}